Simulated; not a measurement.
{"series": "V in silicides, between the sites", "what_changes": "the host", "about": "These values are gathered from the members' own records, and the series may have further members that aren't given here. A pair of members is compared in the methods that have both. The methods disagree on it if two put it in opposite orders, each by more than any stated margin, and it's otherwise too close to tell if one is within that margin. Signs are counted likewise. A percentage is null where the mean size is within the margin. Agreement between methods doesn't show that they're right.", "quantities": [{"quantity": "the solution energy from the guest's element, in eV", "methods_and_checks": [{"for": ["C49 TiSi₂", "TiSi", "TiSi₂", "Ti₅Si₃", "CoSi₂", "NiSi", "NiSi₂", "Ni₂Si", "Ni₃Si", "ZrSi₂", "NbSi₂", "MoSi₂", "Mo₃Si", "CsCl-type RuSi", "RhSi", "TaSi₂", "WSi₂", "IrSi"], "about": "Calculated in the DFT code at 0 K, at r²SCAN's structures, which began from a learned potential's search. The other methods are single points. These solution energies haven't been checked against measurements."}, {"for": ["CoSi"], "about": "The other methods are single points. These solution energies haven't been checked against measurements."}], "members": [{"member": "C49 TiSi₂", "r²SCAN": 2.65, "PBEsol": 2.86, "RPBE": 2.46, "optB86b-vdW": 2.61}, {"member": "TiSi", "r²SCAN": 4.55, "PBEsol": 4.39, "RPBE": 4.39, "optB86b-vdW": 4.35}, {"member": "TiSi₂", "r²SCAN": 2.44, "PBEsol": 2.74, "RPBE": 2.51, "optB86b-vdW": 2.51}, {"member": "Ti₅Si₃", "r²SCAN": 2.54, "PBEsol": 2.37, "RPBE": 2.45, "optB86b-vdW": 2.25}, {"member": "CoSi"}, {"member": "CoSi₂", "r²SCAN": -0.94, "PBEsol": -0.96, "RPBE": -0.81, "optB86b-vdW": -0.79}, {"member": "NiSi", "note": "In its lowest form the guest has taken a host atom's site, and pushed that atom out.", "r²SCAN": 1.75, "PBEsol": 1.88, "RPBE": 1.64, "optB86b-vdW": 1.74}, {"member": "NiSi₂", "r²SCAN": -0.49, "PBEsol": -0.69, "RPBE": -0.5, "optB86b-vdW": -0.53}, {"member": "Ni₂Si", "note": "In its lowest form the guest has taken a host atom's site, and pushed that atom out.", "r²SCAN": 3.35, "PBEsol": 3.57, "RPBE": 3.07, "optB86b-vdW": 3.29}, {"member": "Ni₃Si", "note": "In its lowest form the guest has taken a host atom's site, and pushed that atom out.", "r²SCAN": 3.95, "PBEsol": 4.06, "RPBE": 3.46, "optB86b-vdW": 3.67}, {"member": "ZrSi₂", "r²SCAN": 0.76, "PBEsol": 0.99, "RPBE": 0.86, "optB86b-vdW": 0.93}, {"member": "NbSi₂", "r²SCAN": 3.31, "PBEsol": 3.45, "RPBE": 3.25, "optB86b-vdW": 3.21}, {"member": "MoSi₂", "note": "Its own record lists a doubt.", "r²SCAN": 5.89, "PBEsol": 5.99, "RPBE": 5.64, "optB86b-vdW": 5.61}, {"member": "Mo₃Si", "r²SCAN": 6.32, "PBEsol": 6.21, "RPBE": 5.91, "optB86b-vdW": 5.93}, {"member": "CsCl-type RuSi", "note": "In its lowest form the guest has taken a host atom's site, and pushed that atom out.", "r²SCAN": 6.52, "PBEsol": 6.89, "RPBE": 6.16, "optB86b-vdW": 6.34}, {"member": "RhSi", "r²SCAN": 2.98, "PBEsol": 3.35, "RPBE": 2.89, "optB86b-vdW": 2.94}, {"member": "TaSi₂", "r²SCAN": 3.68, "PBEsol": 3.71, "RPBE": 3.47, "optB86b-vdW": 3.46}, {"member": "WSi₂", "note": "Its own record lists a doubt.", "r²SCAN": 6.5, "PBEsol": 6.57, "RPBE": 6.21, "optB86b-vdW": 6.18}, {"member": "IrSi", "r²SCAN": 1.54, "PBEsol": 1.84, "RPBE": 1.47, "optB86b-vdW": 1.44}]}, {"quantity": "the migration barrier as an interstitial, along the easiest direction, in eV"}]}